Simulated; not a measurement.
{"material": "P2/c YTaO₄(001) on P2₁ HfZrO₄(10-2) [ferroelectric hafnia (210)]", "family": "junctions of semiconductors and insulators", "design": {"substrate": "HfZrO4 P2_1", "film": "YTaO4", "fit": 1}, "method": "One abrupt interface between two stoichiometric slabs in vacuum, at 0 K, with the film strained to the substrate. Indices are on the axes of each space group's standard setting. Each crystal was relaxed beforehand in r²SCAN+rVV10 in VASP. The learned potential PET-MAD ranked its faces and endings, and with D3 chose the arrangement, and but for magnetic metals and some other magnets set the film's thinning and inner displacements and each slab's far face, which DFT holds as they are. r²SCAN+rVV10 in our DFT code (PAW, 480 eV, dipole correction) relaxed up to 6 Å on each side of the interface, and the same atoms of each slab alone, for up to three pairs of endings. The values are those of the pair with the highest work of separation less the cost of its two cuts, which is the potential's less what the bare slabs gain in DFT. Band edges are those of the unstrained bulk crystals in HSE06, plus any spin–orbit shift from r²SCAN in VASP, lined up by the atoms' potentials in each slab's middle, and followed to the interface along any field there.", "check_against_measurements": {"summary": "The valence offsets were compared with published measurements on 103 pairs, whatever face was measured, and the conduction offsets on 40, many of them derived from measured gaps. They were 0.91 and 0.93 eV off (root mean square). Half of the valence offsets were within 0.38 eV, but 19 missed by over 1 eV, and the worst by 3.9 eV. Sorted afterwards, those with a face that is said to be made neutral by a partly filled plane, or with a warning of a field, did no better than predicting no change, and those with a gap of over 6 eV were about 1.2 eV off. The work and the dipole are unchecked. About a fifth of the library was added after this comparison: most of its magnets, ordered alloys and semimetals, every crystal of over 24 atoms, and those with Pr, Nd or a noble gas.", "properties": {"valence offset": {"bar": "missed, with a mean error in a change of 0.92 eV, against a bar of 0.35 and 1.76 for predicting no change", "least_change_taken_as_resolved": "0.95 eV"}, "conduction offset": {"bar": "missed, with a mean error in a change of 0.70 eV, against a bar of 0.35 and 1.42 for predicting no change", "least_change_taken_as_resolved": "0.95 eV"}}}, "warnings": ["HfZrO₄ is a small ordered cell, which stands for a crystal whose mixed atoms are usually disordered. Its gap and band edges may differ from a random one's by a few tenths of an eV.", "Nothing tests how far the two crystals would react in time, or whether this interface could be grown. Other faces, endings or oxygen contents can give very different values."], "caution": "Some of these results are doubtful; see the notes after them.", "substrate": {"formula": "HfZrO4", "space_group": "P2_1", "lattice_lengths_A": [5.039, 5.06, 5.247], "face": "(10-2)", "cells_in_the_ending": 1, "outer_planes_before_relaxing": "HfO, ZrO at 0.3 Å, O₃ at 0.7 Å, O₂ at 1.1 Å", "on_the_relaxed_bare_face": "each element's outermost atom lies at a depth of 0.0 Å for O, 0.7 Å for Zr and 0.9 Å for Hf", "hse06_gap_eV": 5.72, "r2scan_rvv10_gap_without_spin_orbit_coupling_eV": 4.6, "spin_orbit_coupling_included": true, "bare_ionisation_energy_eV": 7.68, "bare_electron_affinity_eV": 1.96}, "film": {"formula": "YTaO4", "space_group": "P2/c", "lattice_lengths_A": [5.108, 5.432, 5.293], "face": "(001)", "cells_in_the_ending": 1, "outer_planes_before_relaxing": "O, O at 0.5 Å, YTa at 1.3 Å, O at 2.1 Å (the cut goes through a plane of O₂, and leaves it partly filled, with O)", "on_the_relaxed_bare_face": "each element's outermost atom lies at a depth of 0.0 Å for O, 1.1 Å for Y and 1.1 Å for Ta", "note": "The lattice lengths are the unstrained crystal's, and the bare levels the strained film's.", "hse06_gap_eV": 5.63, "r2scan_rvv10_gap_without_spin_orbit_coupling_eV": 4.56, "spin_orbit_coupling_included": true, "bare_ionisation_energy_eV": 8.17, "bare_electron_affinity_eV": 2.54}, "fit": "2 cells of YTaO₄(001) on 1 of HfZrO₄(10-2), with [100] along [010], in 57.5 Å² and 180 atoms; the film is strained by +4.6% and −0.9% in the plane and −0.7% along its normal", "values": {"valence_offset_eV": -0.47, "conduction_offset_eV": -0.55, "work_of_separation_J_per_m2": 1.77, "shortest_distance_across_A": 2.1, "interface_dipole_eV": 0.03, "alignment": "staggered (type II), with the lower conduction edge in YTaO₄ and the higher valence edge in HfZrO₄"}, "standard_errors": {}, "definitions": {"valence_offset_eV": "The film's valence edge less the substrate's.", "conduction_offset_eV": "The film's conduction edge less the substrate's.", "work_of_separation_J_per_m2": "The energy to part the interface into two relaxed slabs, with the film still strained.", "shortest_distance_across_A": "The shortest distance between an atom of the substrate and one of the film.", "interface_dipole_eV": "How far joining raises the film's levels against the substrate's, from where a common vacuum level puts them."}, "search": ["the learned potential PET-MAD, with D3's dispersion, relaxed 32 placings, and has a work of separation of 1.82 J/m² for this one", "HfZrO₄ ends, before relaxing and in one cell of its face, in HfO, ZrO at 0.3 Å, O₃ at 0.7 Å, O₂ at 1.1 Å", "YTaO₄ ends, before relaxing and in one cell of its face, in O, O at 0.5 Å, YTa at 1.3 Å, O at 2.1 Å (the cut goes through a plane of O₂, and leaves it partly filled, with O)", "HfZrO₄'s indices are on its ordered cell's axes, and its (10-2) is the (210) face of its parent ferroelectric hafnia"], "other_endings": [], "bonding": "shortest distance across 2.10 Å (O–Hf, the film's atom first); contacts within 1.17 times their covalent radii and 0.7 Å of both atoms' shortest: O–Hf 1.7 per nm² at 2.10 Å, O–Zr 1.7 per nm² at 2.10 Å, Y–O 3.5 per nm² at 2.21–2.23 Å", "structure": {"cell_A": [[5.06, 0.0, 0.0], [0.0, 11.362, 0.0], [0.0, 0.0, 50.4]], "symbols": "Hf O Zr O O O O O O Zr O Hf Hf O Zr O O O O O O Zr O Hf Hf O Zr O O O O O O Zr O Hf Hf O Zr O O O O O O Zr O Hf Hf O Zr O O O O O O Zr O Hf Hf O Zr O O O O O O Zr O Hf Hf O Zr O O O O O O Zr O Hf Hf O Zr O O O O O O Zr O Hf O O Y Ta O O O O Y Ta O O O O Y Ta O O O O Y Ta O O O O Y Ta O O O O Y Ta O O O O Y Ta O O O O Y Ta O O O O Y Ta O O O O Y Ta O O O O Y Ta O O O O Y Ta O O O O Y Ta O O O O Y Ta O O", "substrate_atoms": 96, "positions_from_the_learned_potential_A": [[0.44, 0.66, 7.41], [1.59, 10.68, 6.59], [2.37, 6.41, 7.22], [1.37, 4.87, 6.54], [1.16, 8.02, 7.37], [3.64, 8.15, 7.54], [1.6, 2.28, 7.54], [4.15, 2.33, 7.62], [4.14, 5.68, 7.93], [0.26, 3.96, 7.97], [4.07, 10.92, 8.28], [2.39, 9.62, 8.1], [4.94, 7.5, 8.96], [1.58, 6.12, 9.05], [2.73, 2.02, 9.23], [1.51, 0.15, 9.09], [1.37, 3.62, 9.68], [3.89, 3.71, 9.88], [1.19, 8.99, 9.78], [3.7, 9.06, 9.98], [4.38, 1.26, 10.3], [4.96, 10.68, 10.33], [4.27, 6.4, 10.59], [2.57, 5.19, 10.63], [0.07, 2.92, 11.38], [1.86, 1.8, 11.33], [2.49, 8.79, 11.67], [1.8, 6.89, 11.67], [1.25, 10.52, 11.99], [3.78, 10.61, 12.14], [1.25, 4.48, 12.16], [3.78, 4.56, 12.3], [4.36, 8.2, 12.59], [5.04, 6.28, 12.62], [4.34, 1.87, 12.92], [2.52, 0.74, 12.92], [5.05, 9.88, 13.7], [1.8, 8.74, 13.7], [2.51, 4.34, 14.0], [1.83, 2.42, 14.03], [1.25, 6.05, 14.32], [3.78, 6.14, 14.47], [1.25, 0.01, 14.48], [3.78, 0.09, 14.63], [4.36, 3.73, 14.92], [5.04, 1.81, 14.95], [4.34, 8.77, 15.25], [2.52, 7.63, 15.25], [5.05, 5.41, 16.03], [1.8, 4.27, 16.03], [2.51, 11.23, 16.33], [1.83, 9.31, 16.36], [1.25, 1.58, 16.65], [3.78, 1.67, 16.79], [1.25, 6.9, 16.81], [3.78, 6.98, 16.96], [4.36, 10.62, 17.24], [5.04, 8.7, 17.27], [4.34, 4.3, 17.57], [2.52, 3.16, 17.58], [5.05, 0.94, 18.36], [1.8, 11.16, 18.36], [2.51, 6.76, 18.66], [1.83, 4.84, 18.69], [1.25, 8.47, 18.97], [3.78, 8.56, 19.12], [1.25, 2.43, 19.14], [3.79, 2.53, 19.31], [4.31, 6.14, 19.61], [5.04, 4.24, 19.61], [4.35, 11.26, 19.95], [2.57, 10.1, 19.9], [0.03, 7.85, 20.66], [1.71, 6.61, 20.67], [2.47, 2.32, 20.97], [1.81, 0.41, 20.99], [1.2, 3.94, 21.3], [3.75, 4.05, 21.46], [1.32, 9.33, 21.4], [3.86, 9.45, 21.62], [4.08, 1.55, 22.25], [0.13, 11.06, 22.05], [4.08, 6.97, 22.24], [2.47, 5.55, 22.27], [4.96, 3.4, 23.12], [1.61, 2.15, 23.03], [2.75, 9.1, 23.31], [1.6, 7.37, 23.27], [1.57, 10.72, 23.61], [4.07, 10.76, 23.8], [1.17, 4.88, 23.67], [3.76, 4.97, 23.85], [3.82, 8.1, 24.8], [5.0, 6.56, 24.08], [4.27, 2.35, 24.8], [2.87, 0.99, 24.06], [3.8, 1.0, 43.86], [1.84, 9.89, 43.65], [0.36, 2.53, 42.72], [2.94, 11.12, 42.82], [4.26, 9.97, 42.06], [1.65, 0.71, 41.68], [4.11, 1.34, 41.27], [1.56, 3.33, 40.98], [0.2, 10.87, 40.19], [2.75, 2.12, 40.16], [3.88, 3.37, 39.36], [1.42, 1.38, 38.9], [3.76, 0.64, 38.82], [1.26, 10.08, 38.34], [4.98, 2.54, 37.56], [2.46, 11.28, 37.56], [3.64, 10.07, 36.78], [1.14, 0.6, 36.22], [3.46, 1.41, 36.28], [0.97, 3.3, 35.73], [4.69, 10.83, 34.95], [2.15, 2.09, 34.95], [3.35, 3.3, 34.17], [0.85, 1.41, 33.61], [3.17, 0.6, 33.67], [0.67, 10.08, 33.11], [4.39, 2.54, 32.33], [1.86, 11.28, 32.33], [3.05, 10.07, 31.55], [0.53, 0.6, 31.01], [2.81, 1.46, 31.09], [0.36, 3.31, 30.47], [4.2, 10.74, 29.73], [1.51, 2.07, 29.69], [2.69, 3.27, 28.88], [0.3, 1.38, 28.3], [2.62, 0.43, 28.62], [0.04, 10.12, 27.67], [3.79, 2.69, 26.94], [1.58, 11.16, 27.18], [2.48, 9.83, 26.37], [2.07, 1.21, 25.98], [3.8, 6.68, 43.86], [1.84, 4.21, 43.65], [0.36, 8.21, 42.72], [2.94, 5.44, 42.82], [4.26, 4.29, 42.06], [1.65, 6.39, 41.68], [4.11, 7.02, 41.27], [1.56, 9.01, 40.98], [0.2, 5.19, 40.19], [2.75, 7.8, 40.16], [3.88, 9.05, 39.36], [1.42, 7.06, 38.9], [3.76, 6.32, 38.82], [1.26, 4.39, 38.34], [4.98, 8.22, 37.56], [2.46, 5.6, 37.56], [3.64, 4.39, 36.78], [1.14, 6.28, 36.22], [3.46, 7.09, 36.28], [0.97, 8.98, 35.73], [4.69, 5.15, 34.95], [2.15, 7.77, 34.95], [3.35, 8.98, 34.17], [0.85, 7.09, 33.61], [3.17, 6.28, 33.67], [0.67, 4.39, 33.11], [4.39, 8.22, 32.33], [1.86, 5.6, 32.33], [3.05, 4.39, 31.55], [0.57, 6.29, 31.04], [2.91, 7.06, 31.04], [0.45, 9.01, 30.51], [4.13, 5.16, 29.74], [1.62, 7.76, 29.73], [2.81, 8.94, 28.91], [0.26, 7.01, 28.56], [2.69, 6.31, 28.37], [0.0, 4.35, 27.82], [4.03, 8.29, 27.02], [1.38, 5.47, 27.23], [2.45, 4.34, 26.32], [0.65, 6.72, 26.05]], "relaxed_positions_A": [[0.44, 0.66, 7.41], [1.59, 10.68, 6.59], [2.37, 6.41, 7.22], [1.37, 4.87, 6.54], [1.16, 8.02, 7.37], [3.64, 8.15, 7.54], [1.6, 2.28, 7.54], [4.15, 2.33, 7.62], [4.14, 5.68, 7.93], [0.26, 3.96, 7.97], [4.07, 10.92, 8.28], [2.39, 9.62, 8.1], [4.94, 7.5, 8.96], [1.58, 6.12, 9.05], [2.73, 2.02, 9.23], [1.51, 0.15, 9.09], [1.37, 3.62, 9.68], [3.89, 3.71, 9.88], [1.19, 8.99, 9.78], [3.7, 9.06, 9.98], [4.38, 1.26, 10.3], [4.96, 10.68, 10.33], [4.27, 6.4, 10.59], [2.57, 5.19, 10.63], [0.07, 2.92, 11.38], [1.86, 1.8, 11.33], [2.49, 8.79, 11.67], [1.8, 6.89, 11.67], [1.25, 10.52, 11.99], [3.78, 10.61, 12.14], [1.25, 4.48, 12.16], [3.78, 4.56, 12.3], [4.36, 8.2, 12.59], [5.04, 6.28, 12.62], [4.34, 1.87, 12.92], [2.52, 0.74, 12.92], [5.05, 9.88, 13.7], [1.8, 8.74, 13.7], [2.51, 4.34, 14.0], [1.83, 2.42, 14.03], [1.25, 6.05, 14.32], [3.78, 6.14, 14.47], [1.25, 0.01, 14.48], [3.78, 0.09, 14.63], [4.36, 3.73, 14.92], [5.04, 1.81, 14.95], [4.34, 8.77, 15.25], [2.52, 7.63, 15.25], [5.05, 5.41, 16.03], [1.8, 4.27, 16.03], [2.51, 11.23, 16.33], [1.83, 9.31, 16.36], [1.25, 1.58, 16.65], [3.78, 1.67, 16.79], [1.25, 6.9, 16.81], [3.78, 6.98, 16.96], [4.36, 10.62, 17.24], [5.04, 8.7, 17.27], [4.34, 4.3, 17.57], [2.52, 3.16, 17.58], [5.05, 0.94, 18.36], [1.8, 11.16, 18.36], [2.51, 6.76, 18.66], [1.83, 4.84, 18.69], [1.25, 8.47, 18.97], [3.78, 8.56, 19.12], [1.25, 2.43, 19.14], [3.79, 2.52, 19.32], [4.32, 6.14, 19.61], [5.04, 4.25, 19.61], [4.36, 11.25, 19.95], [2.57, 10.11, 19.9], [0.02, 7.85, 20.66], [1.72, 6.62, 20.67], [2.47, 2.33, 20.97], [1.82, 0.41, 20.99], [1.2, 3.94, 21.3], [3.75, 4.06, 21.46], [1.32, 9.33, 21.4], [3.86, 9.46, 21.61], [4.07, 1.55, 22.25], [0.14, 11.06, 22.05], [4.09, 6.97, 22.24], [2.47, 5.55, 22.27], [4.96, 3.4, 23.12], [1.61, 2.14, 23.02], [2.75, 9.1, 23.31], [1.61, 7.37, 23.27], [1.57, 10.72, 23.61], [4.08, 10.76, 23.8], [1.17, 4.88, 23.66], [3.76, 4.97, 23.86], [3.82, 8.1, 24.81], [5.0, 6.56, 24.08], [4.27, 2.36, 24.8], [2.87, 0.99, 24.05], [3.81, 0.99, 43.85], [1.85, 9.89, 43.65], [0.37, 2.52, 42.72], [2.94, 11.11, 42.81], [4.26, 9.97, 42.06], [1.65, 0.7, 41.68], [4.11, 1.33, 41.27], [1.56, 3.33, 40.97], [0.2, 10.87, 40.19], [2.76, 2.12, 40.16], [3.88, 3.37, 39.36], [1.42, 1.37, 38.89], [3.77, 0.64, 38.82], [1.27, 10.07, 38.34], [4.99, 2.54, 37.55], [2.46, 11.28, 37.55], [3.65, 10.07, 36.77], [1.15, 0.6, 36.22], [3.47, 1.41, 36.28], [0.97, 3.3, 35.72], [4.69, 10.83, 34.94], [2.16, 2.09, 34.94], [3.35, 3.29, 34.16], [0.85, 1.41, 33.61], [3.17, 0.6, 33.66], [0.67, 10.07, 33.11], [4.39, 2.54, 32.33], [1.86, 11.28, 32.33], [3.05, 10.07, 31.55], [0.52, 0.6, 31.0], [2.81, 1.45, 31.09], [0.36, 3.3, 30.47], [4.2, 10.74, 29.72], [1.51, 2.05, 29.69], [2.68, 3.26, 28.88], [0.29, 1.39, 28.29], [2.59, 0.41, 28.62], [0.03, 10.12, 27.66], [3.78, 2.7, 26.93], [1.57, 11.17, 27.17], [2.48, 9.83, 26.38], [2.08, 1.21, 25.97], [3.81, 6.68, 43.85], [1.85, 4.21, 43.65], [0.37, 8.2, 42.72], [2.94, 5.43, 42.81], [4.26, 4.29, 42.06], [1.65, 6.38, 41.68], [4.11, 7.01, 41.27], [1.56, 9.01, 40.97], [0.2, 5.18, 40.19], [2.76, 7.8, 40.16], [3.88, 9.05, 39.36], [1.42, 7.05, 38.89], [3.77, 6.32, 38.82], [1.27, 4.39, 38.34], [4.99, 8.22, 37.55], [2.46, 5.6, 37.55], [3.65, 4.39, 36.77], [1.15, 6.28, 36.22], [3.47, 7.09, 36.28], [0.97, 8.98, 35.72], [4.69, 5.15, 34.94], [2.16, 7.77, 34.94], [3.35, 8.97, 34.16], [0.85, 7.09, 33.61], [3.17, 6.28, 33.66], [0.67, 4.39, 33.11], [4.39, 8.22, 32.33], [1.86, 5.6, 32.33], [3.05, 4.39, 31.55], [0.57, 6.29, 31.04], [2.91, 7.06, 31.05], [0.45, 9.0, 30.5], [4.13, 5.15, 29.74], [1.61, 7.74, 29.73], [2.81, 8.93, 28.91], [0.26, 7.0, 28.56], [2.67, 6.29, 28.4], [-0.0, 4.34, 27.81], [4.02, 8.29, 27.02], [1.37, 5.47, 27.23], [2.46, 4.36, 26.32], [0.66, 6.72, 26.04]], "largest_force_eV_per_A": 0.076}, "notes_on_the_results": {"warnings": ["In the slab of YTaO₄, the elements' potentials have shifted from the bulk's by amounts that differ by 0.26 eV, and their mean places its edges.", "YTaO₄'s bare levels, and so the dipole, are those of its partly filled plane, and may be far from a real surface's. So may the line-up, where the crystals hardly bond.", "The joined cell has rearranged, moving an atom of O in YTaO₄ by 2.2 Å, and another search could end elsewhere.", "Alone, the slab of YTaO₄ has rearranged, moving an atom of O by 2.2 Å, much as in the joined cell. Its bare levels are that slab's, and the work is measured against it."]}, "run_times": ["structure search with the learned potential PET-MAD and D3 (180 atoms): 511 s on 16 vCPUs (AMD EPYC).", "r²SCAN+rVV10 potentials and edges of a bulk crystal in our DFT code, 2 runs (12 atoms): 4 to 9 s each on 16 vCPUs (AMD EPYC).", "HSE06 band edges of a bulk crystal in our DFT code, 2 runs (12 atoms): 12 to 15 s each on 16 vCPUs (AMD EPYC, Intel Xeon).", "r²SCAN+rVV10 relaxation of a slab in our DFT code, 3 runs (84 to 180 atoms): 53 to 327 s each on 16 vCPUs (AMD EPYC).", "r²SCAN+rVV10 single point of a slab in our DFT code, 3 runs (84 to 180 atoms): 34 to 173 s each on 16 vCPUs (AMD EPYC)."]}